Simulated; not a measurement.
{"material": "Fm-3m Pt(100) on P4₂/m PdS(001)", "family": "metals on semiconductors and insulators", "design": {"substrate": "PdS", "film": "Pt", "fit": 1}, "method": "One abrupt interface between two stoichiometric slabs in vacuum, at 0 K, with the film strained to the substrate. Indices are on the axes of each space group's standard setting. Each crystal was relaxed beforehand in r²SCAN+rVV10 in VASP. The learned potential PET-MAD ranked its faces and endings, and with D3 chose the arrangement, and but for magnetic metals and some other magnets set the film's thinning and inner displacements and each slab's far face, which DFT holds as they are. r²SCAN+rVV10 in our DFT code (PAW, 480 eV, dipole correction) relaxed up to 6 Å on each side of the interface, and the same atoms of each slab alone, for up to three pairs of endings. The values are those of the pair with the highest work of separation less the cost of its two cuts, which is the potential's less what the bare slabs gain in DFT. Band edges are those of the unstrained bulk crystals in HSE06, plus any spin–orbit shift from r²SCAN in VASP, lined up by the atoms' potentials in each slab's middle, and followed to the interface along any field there.", "check_against_measurements": {"summary": "The barriers were compared with published measurements on 249 pairs, whatever face was measured and with a pair's two barriers related by its measured gap, and were 0.45 eV off for electrons and 0.53 for holes (root mean square), with the largest misses on wide gaps. Their differences between two substrates under one metal beat predicting none, though for electrons only narrowly without the gaps of over 5 eV, but those between two metals on one substrate didn't: they were 0.44 eV off against 0.38, though 70% of those measured at 0.2 eV or more had the right sign. The works were compared with those of 62 pairs, mostly from liquid drops on ceramics or glass and then raised by 28% (the median by which the solid metals' calculated surface energies exceed their liquids' measured surface tensions), and were 0.76 J/m² too high on average, most of all on nitrides, SiC and diamond, and their differences were worse than predicting none (1.04 against 0.54 J/m²). The dipole is unchecked. Where two metals' barriers were calculated to differ by 0.65 eV or more, the measured difference was typically a third of that, so a ranking of metals is the calculation's, and may not hold in real contacts. The 25 electron barriers that were calculated at 0.6 eV or less, with 1.5 eV or more for holes, were 0.5 eV too low on average. About a fifth of the library was added after this comparison: most of its magnets, ordered alloys and semimetals, every crystal of over 24 atoms, and those with Pr, Nd or a noble gas. Eleven electron barriers with those metals, seven of them Cr's, were then 0.77 eV off, or 0.43 without Cr on BN, which was 2.2 eV too low. Three more were stopped unfinished.", "properties": {"electron barrier": {"bar": "missed, with an error in a change of substrate of 0.63 eV, against a bar of 0.40 and 1.31 for predicting no change", "least_change_taken_as_resolved": "0.65 eV"}, "hole barrier": {"bar": "missed, with an error in a change of substrate of 0.80 eV, against a bar of 0.40 and 1.71 for predicting no change", "least_change_taken_as_resolved": "0.8 eV"}}, "failed": {"a barrier's change between two metals on one substrate": "an error of 0.44 eV, against a bar of 0.40 and 0.38 for predicting no change", "work of separation": "an error in a change of 1.04 J/m², against a bar of 0.45 and 0.54 for predicting no change"}}, "known_limit": "Against measurements of liquid metals on crystals with a gap, this method's works of separation did worse than predicting no change. They are those of ideal, clean faces, and can be many times the measured ones, above all on diamond, SiC and nitrides.", "warnings": ["Nothing tests whether the two crystals would react, or whether this interface could be grown. Other faces, endings or oxygen contents can give very different values."], "caution": "Some of these results are doubtful; see the notes after them.", "substrate": {"formula": "PdS", "space_group": "P4_2/m", "lattice_lengths_A": [6.448, 6.448, 6.615], "face": "(001)", "cells_in_the_ending": 2, "outer_planes_before_relaxing": "Pd₃, Pd₂S₈ at 1.7 Å", "hse06_gap_eV": 0.88, "r2scan_rvv10_gap_without_spin_orbit_coupling_eV": 0.17, "spin_orbit_coupling_included": true, "bare_ionisation_energy_eV": 6.24, "bare_electron_affinity_eV": 5.36}, "film": {"formula": "Pt", "space_group": "Fm-3m", "lattice_lengths_A": [3.935, 3.935, 3.935], "face": "(100)", "cells_in_the_ending": 1, "outer_planes_before_relaxing": "Pt, Pt at 2.0 Å", "note": "The lattice lengths are the unstrained crystal's, and the bare levels the strained film's.", "bare_work_function_eV": 5.75}, "fit": "10 cells of Pt(100) on 2 of PdS(001), with [021] along [110], in 83.1 Å² and 172 atoms; the film is strained by +3.6% and +3.6% in the plane and −6.2% along its normal", "values": {"electron_barrier_eV": -0.08, "hole_barrier_eV": 0.96, "work_of_separation_J_per_m2": 2.57, "shortest_distance_across_A": 2.24, "interface_dipole_eV": 0.48}, "standard_errors": {"electron_barrier_eV": 0.2, "hole_barrier_eV": 0.2, "interface_dipole_eV": 0.2}, "definitions": {"electron_barrier_eV": "The substrate's conduction edge less the Fermi level.", "hole_barrier_eV": "The Fermi level less the substrate's valence edge.", "work_of_separation_J_per_m2": "The energy to part the interface into two relaxed slabs, with the film still strained.", "shortest_distance_across_A": "The shortest distance between an atom of the substrate and one of the film.", "interface_dipole_eV": "How far joining raises the film's levels against the substrate's, from where a common vacuum level puts them.", "standard_errors": "Rough allowances for tied endings, a field in a slab, charge in r²SCAN's bands or a semimetal's gap on the k-mesh. They aren't statistical, and leave out the method's own error."}, "search": ["the learned potential PET-MAD, with D3's dispersion, relaxed 32 placings, and has a work of separation of 2.65 J/m² for this one", "PdS(001) is made neutral by a partly filled outer plane, and ends, before relaxing and in 2 cells of its face, in Pd₃, Pd₂S₈ at 1.7 Å"], "other_endings": [], "bonding": "shortest distance across 2.24 Å (Pt–S, the film's atom first); contacts within 1.17 times their covalent radii and 0.7 Å of both atoms' shortest: Pt–S 8.4 per nm² at 2.24–2.36 Å, Pt–Pd 16.8 per nm² at 2.54–2.86 Å", "structure": {"cell_A": [[6.448, 6.448, 0.0], [-6.448, 6.448, 0.0], [0.0, 0.0, 46.08]], "symbols": "Pd Pd Pd S S S S Pd Pd S S S S Pd Pd Pd Pd Pd Pd S S S S Pd Pd S S S S Pd Pd Pd Pd Pd Pd S S S S Pd Pd S S S S Pd Pd Pd Pd Pd Pd S S S S Pd Pd S S S S Pd Pd Pd Pd Pd Pd S S S S Pd Pd S S S S Pd Pd Pd Pd Pd Pd S S S S Pd Pd S S S S Pd Pd Pd Pd Pd Pd S S S S Pd Pd S S S S Pd Pd Pd Pt Pt Pt Pt Pt Pt Pt Pt Pt Pt Pt Pt Pt Pt Pt Pt Pt Pt Pt Pt Pt Pt Pt Pt Pt Pt Pt Pt Pt Pt Pt Pt Pt Pt Pt Pt Pt Pt Pt Pt Pt Pt Pt Pt Pt Pt Pt Pt Pt Pt Pt Pt Pt Pt Pt Pt Pt Pt Pt Pt", "substrate_atoms": 112, "positions_from_the_learned_potential_A": [[3.25, 3.26, 7.2], [-2.42, 5.81, 6.84], [-3.04, 3.17, 7.26], [2.31, 5.37, 7.43], [-1.88, 7.77, 7.71], [-4.46, 5.19, 7.56], [4.33, 7.51, 7.53], [-0.01, 0.05, 7.66], [0.21, 6.35, 7.59], [1.32, 1.99, 7.82], [-1.2, 10.93, 7.82], [1.33, 8.43, 7.82], [-0.84, 4.19, 7.26], [0.03, 9.65, 9.34], [3.51, 4.94, 9.4], [-3.45, 8.02, 9.46], [0.0, 3.24, 9.26], [-3.1, 4.89, 9.44], [3.01, 7.95, 9.43], [-1.2, 10.89, 10.9], [1.19, 2.03, 10.88], [-1.25, 4.44, 10.83], [1.23, 8.42, 10.91], [-6.44, 6.45, 11.06], [-0.01, 6.42, 11.04], [-1.98, 7.68, 11.22], [1.99, 5.21, 11.18], [4.48, 7.67, 11.21], [-4.46, 5.21, 11.22], [3.22, 6.45, 12.7], [1.66, 3.43, 12.7], [-1.66, 9.47, 12.7], [-3.22, 6.45, 12.7], [1.66, 9.87, 12.7], [-1.66, 3.02, 12.7], [1.98, 5.2, 14.22], [-1.98, 7.69, 14.22], [-4.46, 5.2, 14.22], [4.46, 7.69, 14.22], [0.0, 0.0, 14.36], [0.0, 6.45, 14.36], [1.25, 1.98, 14.5], [-1.25, 10.91, 14.5], [1.25, 8.43, 14.5], [-1.25, 4.46, 14.5], [-0.0, 9.67, 16.01], [3.43, 4.79, 16.01], [-3.43, 8.11, 16.01], [0.0, 3.22, 16.01], [-3.02, 4.79, 16.01], [3.02, 8.11, 16.01], [-1.25, 10.91, 17.53], [1.25, 1.98, 17.53], [-1.25, 4.46, 17.53], [1.25, 8.43, 17.53], [0.0, 0.0, 17.67], [0.0, 6.45, 17.67], [-1.98, 7.69, 17.8], [1.98, 5.2, 17.8], [4.46, 7.69, 17.8], [-4.46, 5.2, 17.8], [3.22, 6.45, 19.32], [1.66, 3.43, 19.32], [-1.66, 9.47, 19.32], [-3.22, 6.45, 19.32], [1.66, 9.87, 19.32], [-1.66, 3.02, 19.32], [1.98, 5.2, 20.83], [-1.98, 7.69, 20.83], [-4.46, 5.2, 20.83], [4.46, 7.69, 20.83], [0.0, 0.0, 20.97], [0.0, 6.45, 20.97], [1.25, 1.98, 21.11], [-1.25, 10.91, 21.11], [1.25, 8.43, 21.11], [-1.25, 4.46, 21.11], [-0.0, 9.67, 22.63], [3.43, 4.79, 22.63], [-3.43, 8.11, 22.63], [0.0, 3.22, 22.63], [-3.02, 4.79, 22.63], [3.02, 8.11, 22.63], [-1.23, 10.89, 24.15], [1.25, 2.01, 24.15], [-1.23, 4.47, 24.08], [1.24, 8.47, 24.17], [-6.44, 6.45, 24.29], [-0.0, 6.47, 24.32], [-2.01, 7.67, 24.46], [2.01, 5.26, 24.43], [4.46, 7.64, 24.4], [-4.44, 5.25, 24.44], [3.23, 6.48, 26.0], [1.6, 3.49, 25.93], [-1.55, 9.42, 25.97], [-3.28, 6.5, 26.05], [1.49, 10.01, 25.99], [-1.65, 3.02, 25.8], [2.09, 5.4, 27.63], [-2.07, 7.7, 27.63], [-4.56, 5.32, 27.62], [4.37, 7.7, 27.6], [6.33, 6.49, 27.5], [0.04, 6.62, 27.39], [1.11, 2.02, 27.72], [-1.16, 10.84, 27.78], [1.13, 8.59, 27.79], [-1.52, 4.69, 27.3], [3.23, 3.29, 28.2], [0.31, 4.11, 28.46], [-3.22, 3.24, 28.15], [-2.02, 5.69, 39.24], [-2.66, 7.63, 37.44], [-2.02, 5.69, 35.6], [-2.64, 7.65, 33.75], [-2.09, 5.73, 31.92], [-2.53, 7.52, 29.88], [0.56, 4.4, 39.24], [-0.08, 6.34, 37.44], [0.56, 4.4, 35.6], [-0.08, 6.32, 33.74], [0.62, 4.35, 31.85], [-0.12, 6.31, 30.13], [-3.31, 9.56, 39.24], [2.5, 5.05, 37.44], [-3.31, 9.56, 35.6], [2.49, 5.04, 33.73], [-3.27, 9.6, 31.79], [2.5, 5.3, 29.91], [3.14, 9.56, 39.24], [-3.95, 5.05, 37.44], [3.14, 9.56, 35.6], [-3.96, 5.05, 33.78], [3.07, 9.55, 31.91], [-4.05, 5.18, 29.89], [-0.73, 1.83, 39.24], [-1.37, 3.76, 37.44], [-0.73, 1.82, 35.6], [-1.37, 3.76, 33.73], [-0.71, 1.84, 31.93], [-1.5, 3.76, 30.22], [-4.6, 6.98, 39.24], [1.21, 2.47, 37.44], [-4.6, 6.98, 35.6], [1.23, 2.48, 33.75], [-4.52, 6.97, 31.94], [1.34, 2.19, 30.01], [1.85, 6.98, 39.24], [1.21, 8.92, 37.44], [1.85, 6.98, 35.6], [1.19, 8.9, 33.77], [1.88, 7.01, 31.88], [1.18, 8.92, 29.99], [4.43, 5.69, 39.24], [3.78, 7.63, 37.44], [4.43, 5.69, 35.6], [3.78, 7.62, 33.77], [4.38, 5.7, 31.88], [3.92, 7.63, 29.9], [0.56, 10.85, 39.24], [-0.08, 12.78, 37.44], [0.56, 10.85, 35.6], [-0.1, 12.79, 33.76], [0.58, 10.82, 31.94], [-0.07, 12.78, 30.18], [-0.73, 8.27, 39.24], [-1.37, 10.21, 37.44], [-0.73, 8.27, 35.6], [-1.39, 10.21, 33.75], [-0.74, 8.31, 31.88], [-1.2, 10.28, 29.98]], "relaxed_positions_A": [[3.25, 3.26, 7.2], [-2.42, 5.81, 6.84], [-3.04, 3.17, 7.26], [2.31, 5.37, 7.43], [-1.88, 7.77, 7.71], [-4.46, 5.19, 7.56], [4.33, 7.51, 7.53], [-0.01, 0.05, 7.66], [0.21, 6.35, 7.59], [1.32, 1.99, 7.82], [-1.2, 10.93, 7.82], [1.33, 8.43, 7.82], [-0.84, 4.19, 7.26], [0.03, 9.65, 9.34], [3.51, 4.94, 9.4], [-3.45, 8.02, 9.46], [0.0, 3.24, 9.26], [-3.1, 4.89, 9.44], [3.01, 7.95, 9.43], [-1.2, 10.89, 10.9], [1.19, 2.03, 10.88], [-1.25, 4.44, 10.83], [1.23, 8.42, 10.91], [-6.44, 6.45, 11.06], [-0.01, 6.42, 11.04], [-1.98, 7.68, 11.22], [1.99, 5.21, 11.18], [4.48, 7.67, 11.21], [-4.46, 5.21, 11.22], [3.22, 6.45, 12.7], [1.66, 3.43, 12.7], [-1.66, 9.47, 12.7], [-3.22, 6.45, 12.7], [1.66, 9.87, 12.7], [-1.66, 3.02, 12.7], [1.98, 5.2, 14.22], [-1.98, 7.69, 14.22], [-4.46, 5.2, 14.22], [4.46, 7.69, 14.22], [0.0, 0.0, 14.36], [0.0, 6.45, 14.36], [1.25, 1.98, 14.5], [-1.25, 10.91, 14.5], [1.25, 8.43, 14.5], [-1.25, 4.46, 14.5], [0.0, 9.67, 16.01], [3.43, 4.79, 16.01], [-3.43, 8.11, 16.01], [0.0, 3.22, 16.01], [-3.02, 4.79, 16.01], [3.02, 8.11, 16.01], [-1.25, 10.91, 17.53], [1.25, 1.98, 17.53], [-1.25, 4.46, 17.53], [1.25, 8.43, 17.53], [0.0, 0.0, 17.67], [0.0, 6.45, 17.67], [-1.98, 7.69, 17.8], [1.98, 5.2, 17.8], [4.46, 7.69, 17.8], [-4.46, 5.2, 17.8], [3.22, 6.45, 19.32], [1.66, 3.43, 19.32], [-1.66, 9.47, 19.32], [-3.22, 6.45, 19.32], [1.66, 9.87, 19.32], [-1.66, 3.02, 19.32], [1.98, 5.2, 20.83], [-1.98, 7.69, 20.83], [-4.46, 5.2, 20.83], [4.46, 7.69, 20.83], [0.0, 0.0, 20.97], [0.0, 6.45, 20.97], [1.25, 1.98, 21.11], [-1.25, 10.91, 21.11], [1.25, 8.43, 21.11], [-1.25, 4.46, 21.11], [0.0, 9.67, 22.63], [3.43, 4.79, 22.63], [-3.43, 8.11, 22.63], [0.0, 3.22, 22.63], [-3.02, 4.79, 22.63], [3.02, 8.11, 22.63], [-1.24, 10.9, 24.15], [1.25, 2.0, 24.16], [-1.24, 4.48, 24.09], [1.25, 8.47, 24.17], [-6.44, 6.45, 24.28], [0.0, 6.47, 24.3], [-2.01, 7.67, 24.46], [2.01, 5.25, 24.42], [4.46, 7.65, 24.4], [-4.45, 5.25, 24.44], [3.23, 6.48, 25.98], [1.62, 3.5, 25.95], [-1.55, 9.42, 25.98], [-3.26, 6.47, 26.04], [1.5, 9.99, 25.99], [-1.63, 3.01, 25.82], [2.1, 5.31, 27.59], [-2.05, 7.68, 27.61], [-4.54, 5.29, 27.61], [4.38, 7.68, 27.59], [6.36, 6.47, 27.48], [0.04, 6.57, 27.37], [1.13, 1.99, 27.71], [-1.16, 10.86, 27.76], [1.14, 8.54, 27.75], [-1.55, 4.7, 27.3], [3.24, 3.22, 28.23], [0.27, 4.1, 28.49], [-3.22, 3.23, 28.18], [-2.02, 5.7, 39.21], [-2.66, 7.63, 37.42], [-2.02, 5.7, 35.57], [-2.64, 7.66, 33.76], [-2.06, 5.74, 31.95], [-2.51, 7.51, 29.88], [0.56, 4.41, 39.21], [-0.08, 6.34, 37.42], [0.56, 4.41, 35.57], [-0.08, 6.33, 33.74], [0.59, 4.35, 31.86], [-0.1, 6.33, 30.11], [-3.31, 9.57, 39.21], [2.5, 5.05, 37.42], [-3.31, 9.57, 35.57], [2.48, 5.04, 33.74], [-3.27, 9.59, 31.8], [2.46, 5.26, 29.91], [3.14, 9.57, 39.21], [-3.95, 5.05, 37.42], [3.14, 9.57, 35.57], [-3.96, 5.04, 33.78], [3.06, 9.54, 31.91], [-4.12, 5.16, 29.9], [-0.73, 1.83, 39.21], [-1.37, 3.76, 37.42], [-0.73, 1.83, 35.57], [-1.39, 3.77, 33.73], [-0.7, 1.85, 31.93], [-1.55, 3.82, 30.23], [-4.6, 6.99, 39.21], [1.21, 2.47, 37.42], [-4.6, 6.99, 35.57], [1.24, 2.47, 33.74], [-4.51, 6.96, 31.95], [1.32, 2.17, 30.0], [1.85, 6.99, 39.21], [1.21, 8.92, 37.42], [1.85, 6.99, 35.57], [1.18, 8.9, 33.77], [1.89, 7.01, 31.91], [1.19, 8.86, 29.96], [4.43, 5.7, 39.21], [3.79, 7.63, 37.42], [4.43, 5.7, 35.57], [3.79, 7.63, 33.76], [4.36, 5.71, 31.91], [3.92, 7.61, 29.91], [0.56, 10.86, 39.21], [-0.08, 12.79, 37.42], [0.56, 10.86, 35.57], [-0.09, 12.8, 33.75], [0.57, 10.82, 31.94], [-0.11, 12.79, 30.18], [-0.73, 8.28, 39.21], [-1.37, 10.21, 37.42], [-0.73, 8.28, 35.57], [-1.39, 10.23, 33.75], [-0.73, 8.32, 31.89], [-1.23, 10.33, 29.97]], "largest_force_eV_per_A": 0.036}, "notes_on_the_results": {"warnings": ["Alone, the slab of PdS has states deep in its gap, as a face that isn't fully reconstructed does. Its bare levels, the dipole and the work may therefore be far from a real surface's.", "The Fermi level has reached r²SCAN's own conduction band, whose carriers hold it back, so the barriers are less sure. The edges are read just behind the relaxed atoms.", "A negative barrier's size isn't reliable, since the edges were corrected after the charge had settled, and the k-mesh misses the band's extremum. It means that there is little or no barrier, and that the other is about the gap.", "The joined cell has rearranged, moving an atom of Pd in PdS by 1.9 Å, and another search could end elsewhere.", "Alone, the slab of PdS has rearranged, moving an atom of Pd by 2.1 Å, much as in the joined cell. Its bare levels are that slab's, and the work is measured against it."]}, "run_times": ["structure search with the learned potential PET-MAD and D3 (172 atoms): 373 s on 16 vCPUs (AMD EPYC).", "r²SCAN+rVV10 potentials and edges of a bulk crystal in our DFT code (16 atoms): 8 s on 16 vCPUs (Intel Xeon).", "HSE06 band edges of a bulk crystal in our DFT code (16 atoms): 10 s on 16 vCPUs (AMD EPYC).", "r²SCAN+rVV10 relaxation of a slab in our DFT code, 3 runs (60 to 172 atoms): 29 to 421 s each on 16 vCPUs (AMD EPYC, Intel Xeon).", "r²SCAN+rVV10 single point of a slab in our DFT code (172 atoms): 256 s on 60 vCPUs (AMD EPYC).", "r²SCAN+rVV10 single point of a slab in our DFT code, 2 runs (60 to 112 atoms): 77 to 222 s each on 16 vCPUs (Intel Xeon)."]}